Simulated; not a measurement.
{"material": "Pnma BaI₂(001) on F-43m CdTe(111)B", "family": "junctions of semiconductors and insulators", "design": {"substrate": "CdTe", "film": "BaI2", "fit": 1}, "method": "One abrupt interface between two stoichiometric slabs in vacuum, at 0 K, with the film strained to the substrate. Indices are on the axes of each space group's standard setting. Each crystal was relaxed beforehand in r²SCAN+rVV10 in VASP. The learned potential PET-MAD ranked its faces and endings, and with D3 chose the arrangement, and but for magnetic metals and some other magnets set the film's thinning and inner displacements and each slab's far face, which DFT holds as they are. r²SCAN+rVV10 in our DFT code (PAW, 480 eV, dipole correction) relaxed up to 6 Å on each side of the interface, and the same atoms of each slab alone, for up to three pairs of endings. The values are those of the pair with the highest work of separation less the cost of its two cuts, which is the potential's less what the bare slabs gain in DFT. Band edges are those of the unstrained bulk crystals in HSE06, plus any spin–orbit shift from r²SCAN in VASP, lined up by the atoms' potentials in each slab's middle, and followed to the interface along any field there.", "check_against_measurements": {"summary": "The valence offsets were compared with published measurements on 103 pairs, whatever face was measured, and the conduction offsets on 40, many of them derived from measured gaps. They were 0.91 and 0.93 eV off (root mean square). Half of the valence offsets were within 0.38 eV, but 19 missed by over 1 eV, and the worst by 3.9 eV. Sorted afterwards, those with a face that is said to be made neutral by a partly filled plane, or with a warning of a field, did no better than predicting no change, and those with a gap of over 6 eV were about 1.2 eV off. The work and the dipole are unchecked. About a fifth of the library was added after this comparison: most of its magnets, ordered alloys and semimetals, every crystal of over 24 atoms, and those with Pr, Nd or a noble gas.", "properties": {"valence offset": {"bar": "missed, with a mean error in a change of 0.92 eV, against a bar of 0.35 and 1.76 for predicting no change", "least_change_taken_as_resolved": "0.95 eV"}, "conduction offset": {"bar": "missed, with a mean error in a change of 0.70 eV, against a bar of 0.35 and 1.42 for predicting no change", "least_change_taken_as_resolved": "0.95 eV"}}}, "known_limit": "Our DFT code often warns that a k-mesh, which is shifted off Γ, lacks the crystal's symmetry. For 107 bulk crystals with that warning, the HSE06 gaps were within 0.1 eV of VASP's. Its effect on the slabs is untested.", "warnings": ["Nothing tests how far the two crystals would react in time, or whether this interface could be grown. Other faces, endings or oxygen contents can give very different values."], "caution": "Some of these results are doubtful; see the notes after them.", "substrate": {"formula": "CdTe", "space_group": "F-43m", "lattice_lengths_A": [6.527, 6.527, 6.527], "face": "(111)B", "cells_in_the_ending": 4, "outer_planes_before_relaxing": "Cd, Te₄ at 2.8 Å", "on_the_relaxed_bare_face": "each element's outermost atom lies at a depth of 0.0 Å for Te and 0.2 Å for Cd", "hse06_gap_eV": 1.29, "r2scan_rvv10_gap_without_spin_orbit_coupling_eV": 1.17, "spin_orbit_coupling_included": true, "bare_ionisation_energy_eV": 5.88, "bare_electron_affinity_eV": 4.59}, "film": {"formula": "BaI2", "space_group": "Pnma", "lattice_lengths_A": [8.895, 5.285, 10.696], "face": "(001)", "cells_in_the_ending": 1, "outer_planes_before_relaxing": "I, Ba at 0.5 Å, I at 1.0 Å, I at 2.5 Å", "on_the_relaxed_bare_face": "each element's outermost atom lies at a depth of 0.0 Å for I and 0.8 Å for Ba", "note": "The lattice lengths are the unstrained crystal's, and the bare levels the strained film's.", "hse06_gap_eV": 3.9, "r2scan_rvv10_gap_without_spin_orbit_coupling_eV": 3.68, "spin_orbit_coupling_included": true, "bare_ionisation_energy_eV": 5.89, "bare_electron_affinity_eV": 1.99}, "fit": "3 cells of BaI₂(001) on 8 of CdTe(111)B, with [100] along [10-1], in 147.6 Å² and 168 atoms; the film is strained by +3.8% and +0.8% in the plane and −1.8% along its normal", "values": {"valence_offset_eV": -1.63, "conduction_offset_eV": 0.98, "work_of_separation_J_per_m2": 0.45, "shortest_distance_across_A": 2.83, "interface_dipole_eV": -1.62, "alignment": "straddling (type I), with the lower conduction edge in CdTe and the higher valence edge in CdTe"}, "standard_errors": {}, "definitions": {"valence_offset_eV": "The film's valence edge less the substrate's.", "conduction_offset_eV": "The film's conduction edge less the substrate's.", "work_of_separation_J_per_m2": "The energy to part the interface into two relaxed slabs, with the film still strained.", "shortest_distance_across_A": "The shortest distance between an atom of the substrate and one of the film.", "interface_dipole_eV": "How far joining raises the film's levels against the substrate's, from where a common vacuum level puts them."}, "search": ["the learned potential PET-MAD, with D3's dispersion, relaxed 32 placings of 2 pairs of endings, and has a work of separation of 0.49 J/m² for this one", "CdTe(111)B is made neutral by a partly filled outer plane, and ends, before relaxing and in 4 cells of its face, in Cd, Te₄ at 2.8 Å", "BaI₂ ends, before relaxing and in one cell of its face, in I, Ba at 0.5 Å, I at 1.0 Å, I at 2.5 Å"], "other_endings": [], "bonding": "shortest distance across 2.83 Å (I–Cd, the film's atom first); contacts within 1.17 times their covalent radii and 0.7 Å of both atoms' shortest: I–Cd 4.1 per nm² at 2.83–2.91 Å, Ba–Te 4.7 per nm² at 3.53–3.73 Å, Ba–Cd 0.7 per nm² at 3.90 Å", "structure": {"cell_A": [[9.23, 0.0, 0.0], [0.0, 15.988, 0.0], [0.0, 0.0, 56.0]], "symbols": "Cd Cd Cd Te Te Te Te Cd Cd Cd Cd Te Te Te Te Cd Cd Cd Cd Te Te Te Te Cd Cd Cd Cd Te Te Te Te Cd Cd Cd Cd Te Te Te Te Cd Cd Cd Cd Te Te Te Te Cd Cd Cd Cd Te Te Te Te Cd Cd Cd Cd Te Te Te Te Cd Cd Cd Cd Te Te Te Te Cd Cd Cd Cd Te Te Te Te Cd Cd Cd Cd Te Te Te Te Cd Cd Cd Cd Te Te Te Te Cd I Ba I I Ba I I Ba I I Ba I I Ba I I Ba I I Ba I I Ba I I Ba I I Ba I I Ba I I Ba I I Ba I I Ba I I Ba I I Ba I I Ba I I Ba I I Ba I I Ba I I Ba I I Ba I I Ba I I Ba I", "substrate_atoms": 96, "positions_from_the_learned_potential_A": [[9.05, 15.89, 7.46], [2.31, 4.22, 7.46], [4.81, 15.89, 7.46], [2.32, 1.34, 7.51], [4.87, 5.19, 7.48], [6.93, 1.64, 7.48], [8.97, 5.19, 7.47], [2.31, 1.33, 10.35], [4.63, 5.32, 10.3], [6.92, 1.35, 10.31], [9.22, 5.32, 10.3], [4.62, 2.66, 11.28], [6.92, 6.66, 11.28], [0.0, 2.66, 11.28], [2.31, 6.66, 11.28], [4.62, 2.66, 14.1], [6.92, 6.66, 14.1], [0.0, 2.66, 14.1], [2.31, 6.66, 14.1], [6.92, 4.0, 15.04], [0.0, 7.99, 15.04], [2.31, 4.0, 15.04], [0.0, 0.0, 15.04], [6.92, 4.0, 17.87], [0.0, 7.99, 17.87], [2.31, 4.0, 17.87], [0.0, 0.0, 17.87], [0.0, 5.33, 18.81], [6.92, 1.33, 18.81], [4.62, 5.33, 18.81], [2.31, 1.33, 18.81], [0.0, 5.33, 21.64], [6.92, 1.33, 21.64], [4.62, 5.33, 21.64], [2.31, 1.33, 21.64], [2.32, 6.68, 22.57], [9.21, 2.68, 22.54], [6.91, 6.65, 22.5], [4.63, 2.65, 22.53], [2.41, 6.86, 25.42], [9.03, 2.73, 25.36], [6.84, 6.63, 25.27], [4.74, 2.43, 25.34], [4.73, 7.99, 26.56], [2.36, 3.99, 25.77], [9.16, 7.78, 26.4], [6.77, 4.01, 26.56], [2.59, 3.98, 28.42], [4.44, 7.9, 7.46], [6.92, 12.21, 7.46], [0.2, 7.89, 7.46], [6.93, 9.33, 7.51], [0.26, 13.18, 7.48], [2.31, 9.64, 7.48], [4.35, 13.18, 7.47], [6.92, 9.33, 10.35], [0.01, 13.32, 10.3], [2.31, 9.34, 10.31], [4.6, 13.32, 10.3], [0.0, 10.66, 11.28], [2.31, 14.66, 11.28], [4.62, 10.66, 11.28], [6.92, 14.66, 11.28], [0.0, 10.66, 14.1], [2.31, 14.66, 14.1], [4.62, 10.66, 14.1], [6.92, 14.66, 14.1], [2.31, 11.99, 15.04], [4.62, -0.0, 15.04], [6.92, 11.99, 15.04], [4.62, 7.99, 15.04], [2.31, 11.99, 17.87], [4.62, -0.0, 17.87], [6.92, 11.99, 17.87], [4.62, 7.99, 17.87], [4.62, 13.32, 18.81], [2.31, 9.33, 18.81], [0.0, 13.32, 18.81], [6.92, 9.33, 18.81], [4.62, 13.32, 21.64], [2.31, 9.33, 21.64], [0.0, 13.32, 21.64], [6.92, 9.33, 21.64], [6.93, 14.64, 22.57], [4.63, 10.66, 22.62], [2.31, 14.68, 22.62], [9.21, 10.64, 22.57], [6.97, 14.6, 25.4], [4.8, 10.59, 25.48], [2.27, 14.87, 25.49], [9.05, 10.43, 25.41], [9.14, 0.16, 26.42], [7.0, 12.0, 26.58], [4.72, 15.89, 26.54], [2.26, 11.97, 25.92], [1.53, 11.98, 28.49], [4.48, 14.64, 48.54], [2.42, 1.32, 47.69], [7.99, 1.31, 47.75], [1.19, 14.64, 45.96], [6.9, 14.64, 45.68], [4.43, 1.31, 44.94], [9.06, 1.31, 43.24], [2.37, 14.63, 42.74], [5.99, 14.64, 42.22], [3.41, 1.32, 40.77], [7.03, 1.32, 40.25], [0.34, 14.64, 39.75], [4.95, 14.64, 37.98], [2.41, 1.32, 37.48], [8.03, 1.31, 36.96], [1.37, 14.63, 35.52], [6.98, 14.63, 34.99], [4.44, 1.3, 34.49], [9.18, 1.26, 32.7], [2.51, 14.89, 32.36], [5.93, 14.98, 31.53], [3.37, 1.62, 29.88], [6.98, 1.35, 29.11], [0.29, 14.27, 29.7], [4.48, 9.31, 48.54], [2.42, 11.98, 47.69], [7.99, 11.97, 47.75], [1.19, 9.31, 45.96], [6.9, 9.31, 45.68], [4.43, 11.97, 44.94], [9.06, 11.97, 43.24], [2.37, 9.3, 42.74], [5.99, 9.31, 42.22], [3.41, 11.98, 40.77], [7.03, 11.98, 40.25], [0.34, 9.32, 39.75], [4.95, 9.31, 37.98], [2.41, 11.98, 37.48], [8.03, 11.97, 36.96], [1.37, 9.31, 35.52], [6.98, 9.3, 34.99], [4.44, 11.96, 34.49], [8.74, 11.96, 33.06], [2.51, 9.06, 32.36], [5.92, 8.97, 31.55], [3.5, 11.97, 30.56], [6.95, 11.97, 30.15], [0.29, 9.67, 29.7], [4.48, 3.98, 48.54], [2.42, 6.65, 47.69], [7.99, 6.64, 47.75], [1.19, 3.98, 45.96], [6.9, 3.98, 45.68], [4.43, 6.64, 44.94], [9.06, 6.64, 43.24], [2.37, 3.97, 42.74], [5.99, 3.98, 42.22], [3.41, 6.65, 40.77], [7.03, 6.65, 40.25], [0.34, 3.99, 39.75], [4.95, 3.98, 37.98], [2.41, 6.65, 37.48], [8.03, 6.64, 36.96], [1.37, 3.98, 35.52], [6.98, 3.97, 34.99], [4.44, 6.63, 34.49], [9.16, 6.68, 32.66], [2.53, 3.96, 32.39], [6.05, 3.96, 31.6], [3.37, 6.32, 29.91], [7.05, 6.59, 29.22], [0.06, 3.94, 29.71]], "relaxed_positions_A": [[9.05, 15.89, 7.46], [2.31, 4.22, 7.46], [4.81, 15.89, 7.46], [2.32, 1.34, 7.51], [4.87, 5.19, 7.48], [6.93, 1.64, 7.48], [8.97, 5.19, 7.47], [2.31, 1.33, 10.35], [4.63, 5.32, 10.3], [6.92, 1.35, 10.31], [9.22, 5.32, 10.3], [4.62, 2.66, 11.28], [6.92, 6.66, 11.28], [0.0, 2.66, 11.28], [2.31, 6.66, 11.28], [4.62, 2.66, 14.1], [6.92, 6.66, 14.1], [0.0, 2.66, 14.1], [2.31, 6.66, 14.1], [6.92, 4.0, 15.04], [0.0, 7.99, 15.04], [2.31, 4.0, 15.04], [0.0, 0.0, 15.04], [6.92, 4.0, 17.87], [0.0, 7.99, 17.87], [2.31, 4.0, 17.87], [0.0, 0.0, 17.87], [0.0, 5.33, 18.81], [6.92, 1.33, 18.81], [4.62, 5.33, 18.81], [2.31, 1.33, 18.81], [0.0, 5.33, 21.64], [6.92, 1.33, 21.64], [4.62, 5.33, 21.64], [2.31, 1.33, 21.64], [2.32, 6.68, 22.57], [9.21, 2.68, 22.55], [6.91, 6.65, 22.51], [4.64, 2.65, 22.54], [2.42, 6.86, 25.41], [9.02, 2.74, 25.36], [6.85, 6.65, 25.27], [4.75, 2.4, 25.34], [4.73, 8.01, 26.58], [2.37, 3.98, 25.78], [9.17, 7.78, 26.42], [6.77, 4.01, 26.57], [2.54, 3.98, 28.43], [4.44, 7.9, 7.46], [6.92, 12.21, 7.46], [0.2, 7.89, 7.46], [6.93, 9.33, 7.51], [0.26, 13.18, 7.48], [2.31, 9.64, 7.48], [4.35, 13.18, 7.47], [6.92, 9.33, 10.35], [0.01, 13.32, 10.3], [2.31, 9.34, 10.31], [4.6, 13.32, 10.3], [0.0, 10.66, 11.28], [2.31, 14.66, 11.28], [4.62, 10.66, 11.28], [6.92, 14.66, 11.28], [0.0, 10.66, 14.1], [2.31, 14.66, 14.1], [4.62, 10.66, 14.1], [6.92, 14.66, 14.1], [2.31, 11.99, 15.04], [4.62, 0.0, 15.04], [6.92, 11.99, 15.04], [4.62, 7.99, 15.04], [2.31, 11.99, 17.87], [4.62, 0.0, 17.87], [6.92, 11.99, 17.87], [4.62, 7.99, 17.87], [4.62, 13.32, 18.81], [2.31, 9.33, 18.81], [0.0, 13.32, 18.81], [6.92, 9.33, 18.81], [4.62, 13.32, 21.64], [2.31, 9.33, 21.64], [0.0, 13.32, 21.64], [6.92, 9.33, 21.64], [6.93, 14.65, 22.58], [4.63, 10.66, 22.63], [2.31, 14.68, 22.62], [9.21, 10.64, 22.58], [7.0, 14.62, 25.39], [4.82, 10.6, 25.47], [2.28, 14.87, 25.47], [9.07, 10.42, 25.4], [9.17, 0.16, 26.44], [7.02, 12.0, 26.59], [4.73, 15.86, 26.57], [2.28, 11.97, 25.93], [1.5, 11.97, 28.49], [4.53, 14.64, 48.55], [2.47, 1.32, 47.69], [8.04, 1.31, 47.76], [1.24, 14.64, 45.97], [6.95, 14.64, 45.69], [4.48, 1.32, 44.94], [9.11, 1.32, 43.25], [2.42, 14.64, 42.74], [6.03, 14.64, 42.22], [3.46, 1.32, 40.78], [7.08, 1.33, 40.26], [0.39, 14.65, 39.75], [5.0, 14.65, 37.99], [2.46, 1.32, 37.49], [8.07, 1.32, 36.97], [1.42, 14.64, 35.52], [7.03, 14.63, 35.0], [4.49, 1.31, 34.5], [9.18, 1.28, 32.78], [2.52, 14.9, 32.32], [5.95, 14.99, 31.57], [3.34, 1.6, 29.9], [6.97, 1.34, 29.05], [0.26, 14.27, 29.73], [4.53, 9.31, 48.55], [2.47, 11.98, 47.69], [8.04, 11.97, 47.76], [1.24, 9.32, 45.97], [6.95, 9.31, 45.69], [4.48, 11.98, 44.94], [9.11, 11.97, 43.25], [2.42, 9.31, 42.74], [6.03, 9.31, 42.22], [3.46, 11.98, 40.78], [7.08, 11.99, 40.26], [0.39, 9.32, 39.75], [5.0, 9.32, 37.99], [2.46, 11.98, 37.49], [8.07, 11.97, 36.97], [1.42, 9.31, 35.52], [7.03, 9.3, 35.0], [4.49, 11.97, 34.5], [8.73, 11.97, 33.08], [2.52, 9.03, 32.32], [5.94, 8.98, 31.58], [3.49, 11.97, 30.58], [6.91, 11.99, 30.12], [0.26, 9.67, 29.74], [4.53, 3.98, 48.55], [2.47, 6.65, 47.69], [8.04, 6.64, 47.76], [1.24, 3.99, 45.97], [6.95, 3.98, 45.69], [4.48, 6.65, 44.94], [9.11, 6.64, 43.25], [2.42, 3.98, 42.74], [6.03, 3.98, 42.22], [3.46, 6.65, 40.78], [7.08, 6.66, 40.26], [0.39, 3.99, 39.75], [5.0, 3.99, 37.99], [2.46, 6.65, 37.49], [8.07, 6.64, 36.97], [1.42, 3.98, 35.52], [7.03, 3.97, 35.0], [4.49, 6.64, 34.5], [9.16, 6.67, 32.76], [2.54, 3.96, 32.36], [6.03, 3.96, 31.64], [3.35, 6.34, 29.92], [7.03, 6.62, 29.16], [0.04, 3.96, 29.75]], "largest_force_eV_per_A": 0.066}, "notes_on_the_results": {"warnings": ["CdTe's bare levels, and so the dipole, are those of its partly filled plane, and may be far from a real surface's. So may the line-up, where the crystals hardly bond.", "The joined cell has rearranged, moving an atom of Cd in CdTe by 4.4 Å, and another search could end elsewhere.", "Alone, the slab of CdTe has rearranged, moving an atom of Cd by 4.6 Å. Its bare levels are that slab's, and the work is measured against it."]}, "run_times": ["structure search with the learned potential PET-MAD and D3 (168 atoms): 318 s on 16 vCPUs (AMD EPYC).", "r²SCAN+rVV10 potentials and edges of a bulk crystal in our DFT code, 2 runs (2 to 12 atoms): 4 to 6 s each on 16 vCPUs (AMD EPYC).", "HSE06 band edges of a bulk crystal in our DFT code, 2 runs (2 to 12 atoms): 9 to 20 s each on 16 vCPUs (AMD EPYC).", "r²SCAN+rVV10 relaxation of a slab in our DFT code, 3 runs (72 to 168 atoms): 133 to 940 s each on 16 vCPUs (Intel Xeon).", "r²SCAN+rVV10 single point of a slab in our DFT code, 3 runs (72 to 168 atoms): 68 to 451 s each on 16 vCPUs (Intel Xeon)."]}